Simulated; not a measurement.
{"series": "Local modes of Si_Ge–Si_Ge(0) across hosts", "what_changes": "the host", "about": "These values are gathered from the members' own records, and the series may have further members that aren't given here. A pair of members is compared in the methods that have both. The methods disagree on it if two put it in opposite orders, each by more than any stated margin, and it's otherwise too close to tell if one is within that margin. Signs are counted likewise. A percentage is null where the mean size is within the margin. Agreement between methods doesn't show that they're right.", "quantities": [{"quantity": "the harmonic wavenumber of the highest local vibrational mode of the defect's light atoms and their neighbours, in cm⁻¹", "methods_and_checks": ["Plane-wave PAW DFT in VASP, by finite displacements, in cells of 64 to 224 sites. Each method relaxes the defect itself, on one fixed lattice. A mode counts as local only outside the host's phonon bands, so a defect with none may still vibrate faster than one whose mode lies in a gap between them. Another method's value is for the mode that is highest in r²SCAN, though it may not be that method's own highest. It's r²SCAN's value times their ratio, which may be from a smaller cell or fewer k-points. A small v is a vacancy. For modes of heavier atoms, r²SCAN passed a check against 45 measured lines in semiconductors, with none in an oxide. It found no mode for one. Its harmonic values of the rest were 2.0% off on average and 9% at worst, and its changes between defects in one host were 8% off, with the right sign in 269 of the 270 that were over 3%. HSE06 was about 2% off, and PBEsol and RPBE 3 to 4% too low."], "members": [{"member": "germanium", "note": "In r²SCAN it lies 51% above the host's phonon bands. The light atom with the largest share is Si (49%), which is nearest to Si at 2.37 Å and Ge at 2.41 Å.", "r²SCAN": 447.0, "HSE06": 453.0, "PBEsol": 438.0, "RPBE": 448.0}, {"member": "quartz-type GeO₂", "note": "In r²SCAN it lies 11% above the host's phonon bands. It's mostly a motion of the atoms about the light ones.", "r²SCAN": 1090.0, "HSE06": 1108.0, "PBEsol": 1063.0, "RPBE": 1043.0}], "agreement": {"margin": 10.0, "all methods": {"on_each_member's_sign": {"agree": 2, "disagree": 0}, "on_each_pair's_order": {"agree": 1, "disagree": 0}}, "HSE06 against r²SCAN": {"on_each_member's_sign": {"agree": 2, "disagree": 0}, "on_each_pair's_order": {"agree": 1, "disagree": 0}, "mean_difference": 12.0, "mean_absolute_difference_as_percent_of_the_mean_size": 1.6, "mean_absolute_difference_in_changes_between_members_as_percent_of_their_mean_size": 1.9}, "PBEsol against r²SCAN": {"on_each_member's_sign": {"agree": 2, "disagree": 0}, "on_each_pair's_order": {"agree": 1, "disagree": 0}, "mean_difference": -18.0, "mean_absolute_difference_as_percent_of_the_mean_size": 2.3, "mean_absolute_difference_in_changes_between_members_as_percent_of_their_mean_size": 2.8}, "RPBE against r²SCAN": {"on_each_member's_sign": {"agree": 2, "disagree": 0}, "on_each_pair's_order": {"agree": 1, "disagree": 0}, "mean_difference": -23.0, "mean_absolute_difference_as_percent_of_the_mean_size": 3.1, "mean_absolute_difference_in_changes_between_members_as_percent_of_their_mean_size": 7.5}}}]}